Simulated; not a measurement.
{"series": "Paramagnetic Fe as an interstitial, at the charge +2, with S = 2", "what_changes": "the host or the site, and with them perhaps the atom that holds the spin", "about": "These values are gathered from the members' own records, and the series may have further members that aren't given here. A pair of members is compared in the methods that have both. The methods disagree on it if two put it in opposite orders, each by more than any stated margin, and it's otherwise too close to tell if one is within that margin. Signs are counted likewise. A percentage is null where the mean size is within the margin. Agreement between methods doesn't show that they're right.", "quantities": [{"quantity": "the isotropic hyperfine coupling of ⁵⁷Fe, in MHz", "methods_and_checks": ["These are calculated by DFT in VASP, in HSE06, a dielectric-dependent PBE0, r²SCAN and PBEsol, all at HSE06's static structure, with no spin–orbit coupling. Even in the hybrids, a small isotropic part can be off by tens of per cent or more for that reason, as each record's tests on radicals show. Each cell has one k-point. For the same spin density a coupling goes as 1/S. Against measured couplings, HSE06's median error in size was 7% for nuclei other than transition-metal guests' own, which passed our check, and 39% for those, which missed it: d³ and d⁵ ions were too small, and the d⁷ and d⁸ ions of Co, Ni and Cu too large."], "members": [{"member": "Fe_i(+2) in monoclinic HfO₂", "HSE06": -12.5, "DD-PBE0": -11.9, "PBEsol": -6.79}, {"member": "Fe_i(+2) in wurtzite GaN", "HSE06": -15.3, "DD-PBE0": -14.7, "PBEsol": -12.3}, {"member": "Fe_i(+2) in zinc-blende GaAs", "HSE06": -12.0, "DD-PBE0": -10.3, "PBEsol": -9.15}, {"member": "Fe_i(+2) in α-quartz SiO₂", "HSE06": -16.7, "DD-PBE0": -19.1, "PBEsol": -12.1}, {"member": "Fe_i(+2) in β-Si₃N₄", "HSE06": -16.2, "DD-PBE0": -16.2, "PBEsol": -10.8}]}, {"quantity": "the net spin in the space that is nearer to the guest than to any other atom, in electrons", "methods_and_checks": ["These are calculated by DFT in VASP, in HSE06, a dielectric-dependent PBE0, r²SCAN and PBEsol, all at HSE06's static structure, with no spin–orbit coupling. Even in the hybrids, a small isotropic part can be off by tens of per cent or more for that reason, as each record's tests on radicals show. Each cell has one k-point. For the same spin density a coupling goes as 1/S. Against measured couplings, HSE06's median error in size was 7% for nuclei other than transition-metal guests' own, which passed our check, and 39% for those, which missed it: d³ and d⁵ ions were too small, and the d⁷ and d⁸ ions of Co, Ni and Cu too large."], "members": [{"member": "Fe_i(+2) in monoclinic HfO₂", "HSE06": 3.617, "DD-PBE0": 3.599, "r²SCAN": 3.537, "PBEsol": 3.407}, {"member": "Fe_i(+2) in wurtzite GaN", "HSE06": 3.417, "DD-PBE0": 3.357, "r²SCAN": 3.293, "PBEsol": 3.121}, {"member": "Fe_i(+2) in zinc-blende GaAs", "HSE06": 3.421, "DD-PBE0": 3.146, "r²SCAN": 3.196, "PBEsol": 2.921}, {"member": "Fe_i(+2) in α-quartz SiO₂", "HSE06": 3.742, "DD-PBE0": 3.787, "r²SCAN": 3.689, "PBEsol": 3.612}, {"member": "Fe_i(+2) in β-Si₃N₄", "HSE06": 3.734, "DD-PBE0": 3.733, "r²SCAN": 3.646, "PBEsol": 3.532}], "agreement": {"margin": 0.02, "all methods": {"on_each_member's_sign": {"agree": 5, "disagree": 0}, "on_each_pair's_order": {"agree": 8, "disagree": 0, "too_close_to_tell": 2}}, "DD-PBE0 against HSE06": {"on_each_member's_sign": {"agree": 5, "disagree": 0}, "on_each_pair's_order": {"agree": 8, "disagree": 0, "too_close_to_tell": 2}, "mean_difference": -0.0618, "mean_absolute_difference_as_percent_of_the_mean_size": 2.2, "mean_absolute_difference_in_changes_between_members_as_percent_of_their_mean_size": 72.6}, "r²SCAN against HSE06": {"on_each_member's_sign": {"agree": 5, "disagree": 0}, "on_each_pair's_order": {"agree": 8, "disagree": 0, "too_close_to_tell": 2}, "mean_difference": -0.114, "mean_absolute_difference_as_percent_of_the_mean_size": 3.2, "mean_absolute_difference_in_changes_between_members_as_percent_of_their_mean_size": 40.3}, "PBEsol against HSE06": {"on_each_member's_sign": {"agree": 5, "disagree": 0}, "on_each_pair's_order": {"agree": 8, "disagree": 0, "too_close_to_tell": 2}, "mean_difference": -0.268, "mean_absolute_difference_as_percent_of_the_mean_size": 7.5, "mean_absolute_difference_in_changes_between_members_as_percent_of_their_mean_size": 86.6}}}]}